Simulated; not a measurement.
{"formula": "ZrNi4", "space_group": "Imma", "property": "plasma frequency and Fermi velocity", "method": {"name": "r²SCAN", "program": "The DFT code and BoltzTraP2 26.3.1", "known_error": "In our tests on 28 metals, its plasma frequencies missed the measured ones by 13% in the median and were mostly too high, most of all in the magnets Fe and FeSn, at 1.7 and 2.6 times the measured."}, "notes": ["BoltzTraP2 interpolated the bands from 711 irreducible k-points. The sums over the Fermi surface are at 300 K, without spin–orbit coupling. The plasma frequency is Drude's, unscreened. All electrons are taken to have one mean free path λ, which isn't calculated. Correlations that make electrons heavier are left out.", "These are the figures of the magnetic order that is given, and can change much with that order."], "caution": "The crystal's structure or ground state is in some doubt; see the notes after the results.", "structure": {"cell": {"a": 3.871, "b": 5.262, "c": 12.223}, "sites": [["Zr", "4e", 0, 0.25, 0.3878], ["Ni", "4a", 0, 0, 0], ["Ni", "4e", 0, 0.25, 0.6087], ["Ni", "8h", 0, 0.0285, 0.8032]], "relaxed_in": "r²SCAN", "starting_structure": "a guess, made by putting other elements into a known structure and scaling its cell"}, "values": {"plasma_frequency_eV": 2.6, "rms_fermi_velocity_1e5_m_per_s": 2.67, "resistivity_times_mean_free_path_1e-16_ohm_m2": 22.3, "lowest_plasma_frequency_eV": 1.89, "highest_plasma_frequency_eV": 3.05, "resistivity_times_mean_free_path_along_best_axis_1e-16_ohm_m2": 17.1, "resistivity_times_mean_free_path_along_worst_axis_1e-16_ohm_m2": 39.8, "spin_polarisation_of_current_percent": -5}, "ground_state": {"method": "r²SCAN", "program": "dft", "energy_above_hull_meV_per_atom": 68, "magnetic_order": "ferromagnetic", "kind_of_order_is_decided_in_this_method": false}, "notes_on_the_results": {"notes": ["The plasma frequency is 3.05 eV along a, 2.72 along b and 1.89 along c, with a root mean square of 2.60.", "The resistivity times λ is 17.1 × 10⁻¹⁶ Ω m² along a, 19.5 along b and 39.8 along c, with a harmonic mean of 22.3.", "The mean plasma frequency is 1.79 eV for the majority spin and 1.88 eV for the minority spin, which add in squares. In these sums the two spins have 0.17 and 0.28 states per eV and atom, with root-mean-square velocities of 3.00 and 2.44 × 10⁵ m/s. With one relaxation time, the current's spin polarisation is 5%, in favour of the minority spin.", "The remaining notes are on the crystal's structure and ground state.", "Another structure of this formula, one built by analogy with a form of ErNi₄, in space group C2/m, lies 66 meV per atom below the crystal.", "The magnetic order is undecided, since the lowest states are too close to rank with confidence. DFT often gives a metal weak moments that the real one lacks, so this one's may not be real."]}, "run_times": {"this_property": ["r²SCAN single point with band energies, 6 runs (10 atoms, 800 k-points, spin-polarised): from 33 s (bands at 110 k-points) to 49 s (bands at 308 k-points) on 16 vCPUs (Intel Xeon), summing to 4.2 min.", "BoltzTraP2, band interpolation and Boltzmann transport, 3 runs (10 atoms): from 6 s (14 bands, 110 irreducible k-points) to 8 s (14 bands, 711 irreducible k-points) on 4 vCPUs (Intel Xeon), summing to 22 s.", "Together these used 69 vCPU-minutes."]}}